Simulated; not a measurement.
{"film": "amorphous In–Ga–Zn oxide (In:Ga:Zn = 1:4:1)", "defect": "an oxygen vacancy", "series": "Oxygen vacancies in amorphous In–Ga–Zn oxide (In:Ga:Zn = 1:4:1), from site to site", "method": "Plane-wave PAW DFT in our DFT code, at the one k-point (¼, ¼, ¼) and at the film's own fixed lattice. r²SCAN found the structures, with the middle of a smooth cutoff at 330 eV in the searches and then at 540 eV. HSE06, DD-PBE0 and HISS are single points at those structures, at 510 eV. DD-PBE0 has 1/ε∞ = 0.294 of exact exchange, by the film's calculated ε∞, and HISS is a double range-separated hybrid. An even number of electrons was relaxed without spin, and then tested for a lower magnetic state in r²SCAN, but in the hybrids only at saddles with a narrow gap. \"HSE06, relaxed\" is no single point, but has each structure converged again in HSE06. At each charge DFT relaxed starting structures about the site, and for a full shell that stayed there a learned potential proposed more. The lowest form at the site was taken, which needn't be the lowest in the cell. Where hops were searched, it then settled, step by step, into any lower minimum that it reaches with its electrons kept, either over less than 0.2 eV or, if that minimum is no hop away, by a way no higher than its lowest hop. Values are for the settled form unless they say otherwise. A vacancy lies at that O site of the perfect film which is left over when all O are matched to those by the least movement, so it can move while trapped electrons stay on some of the same metals. An ionised one often settles at another site, and its main level then includes that move. Annealing, which wasn't done, would let an ionised one find lower sites and the glass close up further about it, and so raise its levels. A hop moves an O or H by over 1.5 Å to another site, or changes what an H is bonded to. It keeps any trapped electrons at every minimum and saddle on its way, and in r²SCAN has a barrier back of at least 0.15 eV. Its barrier is r²SCAN's highest saddle over the start, with no zero-point energy or correction for images. Where it has several, those within 0.1 eV of that one were tested too, and some lower ones, as where its prefactor is large. Its rate adds the waiting time over any of them that lengthens the wait by a quarter or more in some method. An untested one may still be the slowest. A rate is along that one way, and counts no time in any minimum but the start. A hop's end may fall further. A single hop may be undone, so these aren't the activation energies of diffusion. Climbing-image nudged elastic bands (NEBs) ran towards the likeliest neighbouring minima. A saddle was sought at each hump, and any that converged was relaxed down both sides, until saddles, or NEBs with no hump, joined the two ends, or a few rounds had run. The lowest hops found are given, with each sort of end in turn. Rates are from harmonic transition-state theory with quantum modes and no thermal expansion, times Skodje and Truhlar's tunnelling factor for a parabolic barrier. A prefactor is one saddle's rate divided by exp(−barrier/kT), so it includes the zero-point energy, which the barrier leaves out. Every method's rate has r²SCAN's prefactor, in which any other mode within 15 cm⁻¹ of zero counts as 15. The modes are the whole cell's, at the lower cutoff. Structures and charges are r²SCAN's. In, Ga and Zn count as bonded to O within 2.65, 2.35 and 2.5 Å, and to H within 2.45, 2.2 and 2.25. A bond to O is broken or made if it passes that by 0.15 Å on both sides. Coordinates are in Å from the O, the vacant site, the H or the middle of two H.", "film's_making": "The film is modelled by 8 cubic, periodic and stoichiometric cells of 174 atoms, with no surface and no hydrogen of their own. A learned potential cooled each from a melt, at 10 K/ps from 1,900 to 700 K, at no pressure. r²SCAN relaxed the cells to zero pressure, though a cube keeps a shear stress of about 1 GPa, and aged them: it put a vacancy (neutral, and +2) or a proton at each O, or a hydride beside each metal atom, relaxed, undid that and relaxed again, and kept any form that was over 0.04 eV lower with no O–O or metal–metal bond. A wider search can still find lower ones. A sputtered or ALD film isn't made so, and its structure may differ.", "known_errors": "At 34 sites r²SCAN's search was repeated with twice the effort and another seed. Of their 50 lowest barriers, 37 stayed within 0.05 eV. The rest moved by a median of 24%, and three several-fold, mostly as the defect began in another form. At the full cutoff and with opposite finite differences, 12 hops' r²SCAN prefactors moved by 0.08 of a decade (root mean square; 20%), but the harmonic approximation itself wasn't tested. Converged again in cells eight times as large, in r²SCAN at the lower cutoff, 61 barriers moved by 0.10 eV (root mean square; 12% of their mean), and most where the defect rearranges the film widely. Nine more had saddles whose filled level lay over r²SCAN's conduction edge or within 0.3 eV of it, and at least four of those ionised. Even with their electrons kept at the defect, the nine fell by 25% on average (17% in HSE06 at those structures), and two by over 75%. At the same structures, 31 r²SCAN barriers differed in VASP by 0.05 eV (root mean square; 6%). Against the RPA at the same structures, 36 barriers of defects with H were on average 12% lower in r²SCAN, and 7 to 8% in HSE06 and DD-PBE0, while HISS's scattered by 12%. For 24 of bare vacancies, the root mean square difference was 5% in HSE06 and DD-PBE0, 10% in r²SCAN and 14% in HISS. ", "lab_check": "We found no measured barrier or rate that is known to be this defect's, so these values are unchecked. Models of films' anneals and transistors' drift that were built on like calculations have missed their tests against measurements.", "cell": {"atoms": "In12 Ga48 Zn12 O102", "side_Å": 12.8, "film's_density_g/cm³": 5.53}, "site": "cell 8, site 82 (Ga3), an O that was chosen at random, apart from its cell's others", "charges": [{"charge": "+2", "start": {"vacant_O_site_in_the_perfect_film": {"its_metals_(and_how_many_O_each_has)": "Ga at 1.84 Å (4 O), Ga at 1.87 Å (4 O), Ga at 2.13 Å (6 O)", "Bader_charge_e": -1.31, "electron's_potential_energy_over_the_mean_at_O_eV": 0.36}}, "search": "14 relaxations at neighbouring places, 30 NEBs and 31 saddles, after pooling with another search in this cell", "hops": [{"hop": "the vacancy moves", "saddles_on_the_way": 4, "at_the_highest": "a rearrangement on the way", "film's_change": {"furthest_move": "O by 1.54 Å", "move_over_0.5_Å": "6 O, 4 Ga and 1 Zn", "bonds_broken": "1 In–O, 5 Ga–O and 1 Zn–O", "bonds_made": "4 Ga–O and 1 Zn–O"}, "saddle": {"its_unstable_mode_moves_most": "Ga", "moving_O's_metals": "Ga at 1.87 Å (4 O), Zn at 1.88 Å (4 O), In at 2.19 Å (6 O)", "atoms_within_3.5_Å_of_the_moving_O_xyz": "O 0.00 0.00 0.00; Ga 0.87 -0.23 -1.64; Zn 0.63 1.19 1.31; In -1.22 -1.68 0.72; Ga -2.34 1.40 0.35; O -0.45 0.45 -2.74; O -2.89 -0.30 0.45; O 0.27 -1.89 -2.23; O -1.39 2.03 1.74; O -1.16 -0.86 2.69; O 0.35 -3.02 0.44; O 2.67 -0.01 -1.70; O 1.38 2.84 0.69; Ga -1.45 -1.20 -2.76; O -2.21 -2.23 -1.17", "imaginary_wavenumber_cm⁻¹": 140}, "end": {"metals_about_the_emptied_site": "Ga3"}, "end_over_the_start_eV": {"r²SCAN": 0.32, "HSE06": 0.29, "DD-PBE0": 0.29, "HISS": 0.23, "HSE06, relaxed": 0.28}, "barrier_eV": {"r²SCAN": 0.86, "HSE06": 0.84, "DD-PBE0": 0.82, "HISS": 0.78, "HSE06, relaxed": 0.84}, "barrier's_range_across_methods": {"eV": 0.08, "percent_of_their_mean": 9}, "zero-point_change_eV": 0.02, "rates": {"100 °C": {"prefactor_THz": 3.6, "log10_of_the_rate_per_second": {"r²SCAN": 1.0, "HSE06": 1.2, "DD-PBE0": 1.5, "HISS": 2.0, "HSE06, relaxed": 1.2}, "range_in_decades": 1.0}, "250 °C": {"prefactor_THz": 4.3, "log10_of_the_rate_per_second": {"r²SCAN": 4.4, "HSE06": 4.5, "DD-PBE0": 4.7, "HISS": 5.1, "HSE06, relaxed": 4.5}, "range_in_decades": 0.7}, "400 °C": {"prefactor_THz": 4.6, "log10_of_the_rate_per_second": {"r²SCAN": 6.2, "HSE06": 6.4, "DD-PBE0": 6.5, "HISS": 6.8, "HSE06, relaxed": 6.4}, "range_in_decades": 0.6}}}, {"hop": "the vacancy moves", "saddles_on_the_way": 3, "film's_change": {"furthest_move": "O by 2.48 Å", "move_over_0.5_Å": "6 O, 7 Ga and 1 Zn", "bonds_broken": "11 Ga–O and 1 Zn–O", "bonds_made": "7 Ga–O and 2 Zn–O"}, "saddle": {"its_unstable_mode_moves_most": "O", "moving_O's_metals": "Ga at 1.81 Å (4 O), Ga at 1.85 Å (4 O), Ga at 2.35 Å (5 O)", "atoms_within_3.5_Å_of_the_moving_O_xyz": "O 0.00 0.00 0.00; Ga -1.74 0.40 -0.24; Ga 1.65 0.48 -0.68; Ga 0.31 1.82 1.45; O -1.17 2.17 0.19; O -0.37 -2.53 -0.21; O 2.56 -0.84 0.22; Ga 1.43 -2.28 0.35; O 1.85 2.05 0.40; Ga -1.09 -2.05 1.57; O -2.48 -0.89 1.05; O 1.20 0.53 2.56; O 0.67 -2.25 2.09; O 1.96 0.85 -2.42", "imaginary_wavenumber_cm⁻¹": 55}, "end": {"metals_about_the_emptied_site": "Ga3"}, "end_over_the_start_eV": {"r²SCAN": 1.08, "HSE06": 1.04, "DD-PBE0": 1.05, "HISS": 1.08, "HSE06, relaxed": 1.03}, "barrier_eV": {"r²SCAN": 1.55, "HSE06": 1.49, "DD-PBE0": 1.48, "HISS": 1.49, "HSE06, relaxed": 1.48}, "barrier's_range_across_methods": {"eV": 0.07, "percent_of_their_mean": 4}, "zero-point_change_eV": 0.01, "rates": {"100 °C": {"prefactor_THz": 14.0, "log10_of_the_rate_per_second": {"r²SCAN": -7.8, "HSE06": -6.9, "DD-PBE0": -6.9, "HISS": -7.0, "HSE06, relaxed": -6.9}, "range_in_decades": 0.9}, "250 °C": {"prefactor_THz": 15.0, "log10_of_the_rate_per_second": {"r²SCAN": -1.7, "HSE06": -1.1, "DD-PBE0": -1.1, "HISS": -1.2, "HSE06, relaxed": -1.1}, "range_in_decades": 0.6}, "400 °C": {"prefactor_THz": 16.0, "log10_of_the_rate_per_second": {"r²SCAN": 1.6, "HSE06": 2.1, "DD-PBE0": 2.1, "HISS": 2.0, "HSE06, relaxed": 2.1}, "range_in_decades": 0.5}}}, {"hop": "the vacancy moves", "saddles_on_the_way": 3, "film's_change": {"furthest_move": "O by 1.97 Å", "move_over_0.5_Å": "7 O, 5 Ga and 1 Zn", "bonds_broken": "1 In–O, 8 Ga–O and 2 Zn–O", "bonds_made": "5 Ga–O and 2 Zn–O"}, "saddle": {"its_unstable_mode_moves_most": "Ga", "moving_O's_metals": "Ga at 1.85 Å (5 O), Ga at 1.86 Å (4 O)", "atoms_within_3.5_Å_of_the_moving_O_xyz": "O 0.00 0.00 0.00; Ga 1.50 -0.98 -0.43; Ga -1.41 0.62 -1.03; O 2.57 0.32 0.57; Ga -1.33 -0.17 2.37; O -2.31 -0.95 -1.10; O -1.20 2.42 -0.47; O 0.80 -2.45 -1.53; O -0.92 1.69 2.46; Ga 2.38 2.11 0.18; Ga -0.59 2.98 1.17; O 2.49 -0.42 -2.15; O -2.92 -0.26 1.59; O 2.27 -2.40 0.65; In -1.30 -2.77 -1.62", "imaginary_wavenumber_cm⁻¹": 123}, "end": {"metals_about_the_emptied_site": "Ga2Zn"}, "end_over_the_start_eV": {"r²SCAN": 1.49, "HSE06": 1.56, "DD-PBE0": 1.64, "HISS": 1.79, "HSE06, relaxed": 1.56}, "barrier_eV": {"r²SCAN": 1.92, "HSE06": 2.01, "DD-PBE0": 2.09, "HISS": 2.29, "HSE06, relaxed": 1.97}, "barrier's_range_across_methods": {"eV": 0.37, "percent_of_their_mean": 18}, "zero-point_change_eV": -0.08, "rates": {"100 °C": {"prefactor_THz": 340.0, "log10_of_the_rate_per_second": {"r²SCAN": -11.4, "HSE06": -12.6, "DD-PBE0": -13.7, "HISS": -16.4, "HSE06, relaxed": -12.1}, "range_in_decades": 5.0}, "250 °C": {"prefactor_THz": 250.0, "log10_of_the_rate_per_second": {"r²SCAN": -4.1, "HSE06": -5.0, "DD-PBE0": -5.7, "HISS": -7.7, "HSE06, relaxed": -4.6}, "range_in_decades": 3.6}, "400 °C": {"prefactor_THz": 220.0, "log10_of_the_rate_per_second": {"r²SCAN": 0.0, "HSE06": -0.7, "DD-PBE0": -1.3, "HISS": -2.8, "HSE06, relaxed": -0.4}, "range_in_decades": 2.8}}}, {"hop": "the vacancy moves", "saddles_on_the_way": 5, "at_the_highest": "a rearrangement on the way", "film's_change": {"furthest_move": "O by 2.08 Å", "move_over_0.5_Å": "6 O, 7 Ga and 2 Zn", "bonds_broken": "2 In–O, 13 Ga–O and 4 Zn–O", "bonds_made": "7 Ga–O and 3 Zn–O"}, "saddle": {"its_unstable_mode_moves_most": "O", "moving_O's_metals": "Ga at 1.79 Å (4 O), Ga at 1.82 Å (4 O)", "atoms_within_3.5_Å_of_the_moving_O_xyz": "O 0.00 0.00 0.00; Ga -0.83 -0.73 1.41; Ga -1.09 1.18 -0.84; O -2.53 -1.02 0.60; O 2.20 0.50 -1.72; O 0.08 2.14 -1.91; Ga -2.01 -1.76 -1.07; O 1.77 -0.41 2.29; O -2.16 0.03 -1.98; O -1.74 2.41 0.34; O -0.96 0.65 2.76; O -0.76 -2.97 -0.23; In 2.52 1.26 1.31; O -0.41 -2.06 2.60; O 2.52 -2.30 -0.13; Ga 1.45 -0.40 -3.13; Ga 1.99 2.37 -1.59", "imaginary_wavenumber_cm⁻¹": 99}, "end": {"metals_about_the_emptied_site": "In2Ga2"}, "end_over_the_start_eV": {"r²SCAN": 1.66, "HSE06": 1.62, "DD-PBE0": 1.66, "HISS": 1.71, "HSE06, relaxed": 1.61}, "barrier_eV": {"r²SCAN": 2.05, "HSE06": 2.03, "DD-PBE0": 2.08, "HISS": 2.14, "HSE06, relaxed": 2.02}, "barrier's_range_across_methods": {"eV": 0.12, "percent_of_their_mean": 6}, "zero-point_change_eV": -0.04, "other_saddles_that_slow_it": [{"over_r²SCAN's_highest_eV": {"r²SCAN": -0.21, "HSE06": -0.28, "DD-PBE0": -0.34, "HISS": -0.38}, "imaginary_wavenumber_cm⁻¹": 76, "zero-point_change_eV": 0.02, "prefactor_THz": {"100 °C": 11.0, "250 °C": 13.0, "400 °C": 14.0}}], "rates": {"100 °C": {"prefactor_THz": 790.0, "log10_of_the_rate_per_second": {"r²SCAN": -12.8, "HSE06": -12.6, "DD-PBE0": -13.2, "HISS": -14.0, "HSE06, relaxed": -12.4}, "range_in_decades": 1.6}, "250 °C": {"prefactor_THz": 760.0, "log10_of_the_rate_per_second": {"r²SCAN": -5.0, "HSE06": -4.7, "DD-PBE0": -5.2, "HISS": -5.7, "HSE06, relaxed": -4.6}, "range_in_decades": 1.1}, "400 °C": {"prefactor_THz": 750.0, "log10_of_the_rate_per_second": {"r²SCAN": -0.8, "HSE06": -0.5, "DD-PBE0": -0.8, "HISS": -1.2, "HSE06, relaxed": -0.4}, "range_in_decades": 0.8}}, "notes": ["Its rates count the other saddle given too, while the barrier and the prefactor beside them are those of r²SCAN's highest alone. A height over it is from single points at both saddles, as the search left them, with spin tested only at a narrow gap. Relaxed HSE06 takes HSE06's."]}], "notes": ["The search ended while the defect was still finding lower forms, so few of this one's hops were tried."]}, {"charge": "0", "start": {"vacant_O_site_in_the_perfect_film": {"its_metals_(and_how_many_O_each_has)": "Ga at 1.84 Å (4 O), Ga at 1.87 Å (4 O), Ga at 2.13 Å (6 O)", "Bader_charge_e": -1.31, "electron's_potential_energy_over_the_mean_at_O_eV": 0.36}, "trapped_electrons": {"of_the_highest_filled_level": "Ga with 3 O has 21% (and gains 0.62 e), Ga with 3 O has 20% (and gains 0.59 e)", "closest_of_those_metals": "Ga–Ga at 2.47 Å, against 3.05 in the perfect film"}}, "search": "15 relaxations at neighbouring places, 14 NEBs and 18 saddles", "ionising": "It can give electrons to the conduction band. In r²SCAN the lowest such way found has its top 0.72 eV over the start. That is only an upper bound, and has no rate, since the band lies well over its true edge at this k-point. That way is lower than any hop that was found at this charge, so in r²SCAN it would probably ionise first.", "hops": [{"hop": "the vacancy moves", "saddles_on_the_way": 1, "film's_change": {"furthest_move": "O by 2.43 Å", "move_over_0.5_Å": "2 O and 1 Ga", "bonds_broken": "3 Ga–O", "bonds_made": "3 Ga–O"}, "saddle": {"its_unstable_mode_moves_most": "O", "moving_O's_metals": "Ga at 1.96 Å (4 O), Ga at 2.00 Å (4 O)", "atoms_within_3.5_Å_of_the_moving_O_xyz": "O 0.00 0.00 0.00; Ga 1.51 -0.80 0.95; Ga -1.40 1.34 0.48; Ga 1.55 1.86 -0.01; Ga -0.67 -2.36 -0.12; O 2.56 0.69 0.98; O -2.42 0.02 1.57; O 0.71 -0.91 2.68; O -0.79 1.74 2.23; Ga -1.06 -0.44 2.71; O 2.34 -0.35 -1.89; O -2.27 -1.22 -1.99; O -3.01 1.72 -0.41; O 0.09 -3.06 -1.68", "imaginary_wavenumber_cm⁻¹": 394}, "end": {"trapped_electrons": {"of_the_highest_filled_level": "Ga with 3 O has 21% (and gains 0.65 e), Ga with 3 O has 18% (and gains 0.52 e)", "closest_of_those_metals": "Ga–Ga at 2.52 Å, against 3.11 in the perfect film"}, "metals_about_the_emptied_site": "Ga3"}, "end_over_the_start_eV": {"r²SCAN": 0.33, "HSE06": 0.37, "DD-PBE0": 0.42, "HISS": 0.56, "HSE06, relaxed": 0.37}, "barrier_eV": {"r²SCAN": 2.37, "HSE06": 2.62, "DD-PBE0": 2.87, "HISS": 3.38, "HSE06, relaxed": 2.61}, "barrier's_range_across_methods": {"eV": 1.01, "percent_of_their_mean": 37}, "zero-point_change_eV": -0.13, "rates": {"100 °C": {"prefactor_THz": 17000.0, "log10_of_the_rate_per_second": {"DD-PBE0": -22.5, "HISS": -29.5, "HSE06, relaxed": -19.0}, "range_in_decades": 10.4}, "250 °C": {"prefactor_THz": 10000.0, "log10_of_the_rate_per_second": {"DD-PBE0": -11.6, "HISS": -16.6, "HSE06, relaxed": -9.1}, "range_in_decades": 7.4}, "400 °C": {"prefactor_THz": 8300.0, "log10_of_the_rate_per_second": {"DD-PBE0": -5.6, "HISS": -9.4, "HSE06, relaxed": -3.6}, "range_in_decades": 5.8}}, "notes": ["At the saddle, in r²SCAN and HSE06, the highest filled level lies over the conduction edge or within 0.3 eV of it, so in a larger cell the band may take its electrons.", "Its prefactor is unusually large, as the modes are much softer at the saddle. The harmonic rate may be too high."]}]}], "note_on_the_runs": "A run of rough relaxations has up to four, with the time of all and the steps of the longest.", "run_times": ["rough r²SCAN relaxations of a search, in our DFT code, 8 runs (173 atoms): 125 to 376 s each on 8 vCPUs (AMD EPYC).", "rough r²SCAN bands, with their saddles and descents, in our DFT code, 44 runs (173 atoms): 112 to 4,942 s each on 8 vCPUs (AMD EPYC, Intel Xeon).", "a rough r²SCAN saddle and its descents, in our DFT code, 4 runs (173 atoms): 281 to 556 s each on 4 vCPUs (AMD EPYC, AMD EPYC 9755).", "r²SCAN saddle search and single point, in our DFT code, 6 runs (173 atoms): 196 to 1,170 s each on 8 vCPUs (AMD EPYC, Intel Xeon).", "single points in HSE06, DD-PBE0, HISS, with the search for lower states, in our DFT code, 6 runs (173 atoms): 38 to 105 s each on one H100.", "HSE06 saddle search and single point, in our DFT code, 4 runs (173 atoms): 28 to 77 s each on one H100.", "r²SCAN relaxation and single point, in our DFT code, 5 runs (173 atoms): 185 to 234 s each on 8 vCPUs (AMD EPYC, AMD EPYC 9755).", "HSE06 relaxation and single point, in our DFT code, 2 runs (173 atoms): 22 to 27 s each on one H100.", "the whole cell's rough r²SCAN force constants, by finite differences, in our DFT code, 7 runs (173 atoms): 175 to 234 s each on one H100.", "single points in HSE06, DD-PBE0, HISS, with the search for lower states, in our DFT code, 4 runs (173 atoms): 763 to 932 s each on 16 vCPUs (AMD EPYC).", "HSE06 saddle search and single point, in our DFT code (173 atoms): 2,169 s on 16 vCPUs (Intel Xeon).", "HSE06 relaxation and single point, in our DFT code, 3 runs (173 atoms): 446 to 590 s each on 16 vCPUs (AMD EPYC, Intel Xeon).", "the whole cell's rough r²SCAN force constants, by finite differences, in our DFT code (173 atoms): 14,071 s on 4 vCPUs (AMD EPYC).", "single points in r²SCAN, HSE06, DD-PBE0, HISS, with the search for lower states, in our DFT code, 2 runs (173 atoms): 41 to 44 s each on one H100."]}